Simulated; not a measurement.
{"formula": "Ba10TiRu4O20", "space_group": "Fmm2", "property": "magnetic ground state among collinear orders", "method": {"name": "r²SCAN", "program": "dft", "known_error": "On oxides and halides that come out as metals without a U in our tests, it told rightly whether a magnet has a net moment or is an antiferromagnet in 25 of 44, and gave moments to 32 of 38 that have no magnetic order. Its competing phases and elements may have used any of our builds. Put on one zero, their energies agreed within 0.13 meV per atom in nine of ten, but about one magnetic run in fifty ended in another state."}, "notes": ["The moments are spins alone, and a site's is that within a sphere whose radius is about 0.4 of its atom's shortest bond. That holds only a third to three quarters of a 4d or 5d ion's spin.", "A label such as Ru1 counts that element's sites, in the structure's order.", "Without a U, r²SCAN can turn an insulating oxide or halide with moments into a metal.", "r²SCAN can give a metal moments that are too large, or that the real one lacks, and can choose the wrong order."], "caution": "Some of these results are doubtful; see the notes after them.", "values": {"magnetic_order": "ferromagnetic", "kind_of_order_is_decided_in_this_method": false, "net_moment_μB_per_formula_unit": 8.2, "magnetisation_T": 0.18, "site_moments_μB": {"Ru1": 1.14, "Ru2": 1.14, "O2": 0.06, "O3": 0.07, "O4": 0.07, "O5": 0.07, "O7": 0.19, "O8": 0.19}, "spin_polarisation_at_fermi_level_percent": -92, "list_of_orders": [{"order": "parallel spins", "energy_meV_per_magnetic_atom": 0}, {"order": "spins opposed in none of the Ru1–Ru1 pairs at 4.00 Å, none of the Ru2–Ru2 pairs at 4.00 Å, none of the Ru1–Ru2 pairs at 7.27 Å, none of the Ru2–Ru2 pairs at 7.27 Å and all of the Ru1–Ru1 pairs at 13.38 Å", "energy_meV_per_magnetic_atom": 0.0}, {"order": "spins opposed in none of the Ru1–Ru1 pairs at 4.00 Å, none of the Ru2–Ru2 pairs at 4.00 Å, half of the Ru1–Ru2 pairs at 7.27 Å, none of the Ru2–Ru2 pairs at 7.27 Å and all of the Ru1–Ru1 pairs at 13.38 Å", "energy_meV_per_magnetic_atom": 0.3}, {"order": "spins opposed in all of the Ru1–Ru1 pairs at 4.00 Å, all of the Ru2–Ru2 pairs at 4.00 Å, half of the Ru1–Ru2 pairs at 7.27 Å, half of the Ru2–Ru2 pairs at 7.27 Å and none of the Ru1–Ru1 pairs at 13.38 Å (0.9 μB on Ru)", "energy_meV_per_magnetic_atom": 127}]}, "structure": {"cell": {"a": 5.665, "b": 66.836, "c": 5.667}, "sites": [["Ba", "8c", 0, 0.0289, 0.0019], ["Ba", "8c", 0, 0.0709, 0.4999], ["Ba", "8c", 0, 0.129, 0.5], ["Ba", "8c", 0, 0.171, 1], ["Ba", "8c", 0, 0.229, 1], ["Ti", "4a", 0, 0, 0.5107], ["Ru", "8c", 0, 0.1, 1], ["Ru", "8c", 0, 0.2, 0.5], ["O", "8c", 0, 0.0296, 0.4933], ["O", "8c", 0, 0.0694, 1], ["O", "8c", 0, 0.1306, 1], ["O", "8c", 0, 0.1694, 0.5], ["O", "8c", 0, 0.2306, 0.5], ["O", "8d", 0.247, 0, 0.7425], ["O", "16e", 0.25, 0.0999, 0.25], ["O", "16e", 0.25, 0.2, 0.25]], "relaxed_in": "r²SCAN", "starting_structure": "a guess, made by putting other elements into another crystal's structure, and relaxing or resizing it with learned potentials"}, "ground_state": {"method": "r²SCAN", "program": "dft", "energy_above_hull_meV_per_atom": 3}, "notes_on_the_results": {"notes": ["By their coarse meshes of k-points, the list's energies can be several meV off.", "The polarisation is averaged over about 0.1 eV, and is negative since it favours the minority spin.", "The magnetic order is undecided, since the lowest states are too close to rank with confidence. One of them has opposed spins and no net moment, and the values are for another. The pairs that O bridges at over 140° are Ru–O–Ru at 4.01 Å (180°).", "This is the lowest state found from 24 collinear starts. The list's distances and energies, per Ru, are from rougher runs with fewer k-points, on the structure relaxed from parallel spins. With the two compared states relaxed and with the full k-points, the best other state lies within 0.1 meV per Ru of it. The list leaves out further states, from +0.4 up.", "The ground state leaves out spin–orbit coupling, which is strong on Ru, and can change or remove the moments, and with them the order and any gap."]}}